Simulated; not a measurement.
{"material": "amorphous Ge₃₀Se₇₀", "family": "chalcogenide glasses", "design": {"Ge": 30, "As": 0, "Sb": 0, "Si": 0, "Ga": 0, "chalcogens": {"Se": 100}}, "nominal_atomic_percent": {"Ge": 30, "Se": 70.0}, "method": "One small cell of this glass, which a learned potential quenched from the melt. r²SCAN-D3 in the DFT code relaxed the atoms without spin, in a cell whose volume the potential had set, and HSE06 was run on the result. A gap lies between a cell's highest filled and lowest empty levels at Γ. The gap without tail states leaves about four orbitals per hundred atoms out of each band. The formation energy is from the elements' crystals, with no correction. The quench is many orders of magnitude faster than any real melt's, and the glass has no hydrogen or pores, so a deposited film may be denser or lighter. This composition may crystallise or unmix when it is really melted. In tests r²SCAN-D3 lowered the potential's resting cells by 20 to 75 meV/atom, so the potential's structures are approximate.", "check_against_measurements": "None of these values has been checked against measurements.", "atoms_in_the_cell": {"Ge": 24, "Se": 56}, "shows_crystalline_order": false, "formation_energy_ev_per_atom": -0.172, "r2scan_gap_ev": 1.341, "r2scan_gap_without_tail_states_ev": 1.845, "hse06_gap_ev": 1.89, "hse06_gap_without_tail_states_ev": 2.432, "relaxation": {"converged": true, "steps": 14, "energy_change_ev": -1.22, "largest_force_left_ev_per_angstrom": 0.03}, "structure_from_the_learned_potential": {"cubic_cell_side_angstrom": 13.798, "positions_angstrom": {"Ge": [[3.654, 2.689, 9.577], [9.327, 7.734, 3.021], [3.864, 0.069, 12.205], [8.786, 6.245, 8.062], [9.924, 0.978, 10.286], [0.857, 2.721, 5.667], [7.602, 10.791, 4.109], [11.638, 1.723, 13.495], [6.082, 6.376, 13.095], [1.932, 10.891, 1.813], [12.504, 3.572, 2.937], [5.48, 11.987, 0.932], [1.864, 9.523, 5.001], [1.977, 5.459, 3.281], [11.987, 12.62, 9.391], [9.588, 7.033, 0.06], [5.101, 4.269, 1.094], [5.987, 13.567, 4.043], [9.706, 8.929, 6.266], [12.939, 5.357, 13.542], [2.712, 5.19, 12.251], [7.338, 3.502, 8.465], [0.608, 12.954, 13.621], [0.616, 11.098, 7.364]], "Se": [[8.193, 1.296, 8.64], [1.059, 2.921, 3.239], [5.566, 3.119, 3.119], [7.934, 1.108, 4.835], [1.905, 4.157, 10.267], [4.416, 11.736, 11.295], [9.578, 2.171, 12.304], [2.225, 1.026, 8.545], [2.052, 11.813, 5.605], [12.052, 13.167, 13.287], [0.633, 8.777, 6.883], [8.875, 5.686, 1.895], [13.312, 11.067, 10.611], [5.151, 1.768, 11.152], [1.561, 0.529, 11.912], [11.075, 9.008, 8.221], [12.223, 1.17, 9.669], [7.537, 12.356, 2.217], [9.807, 12.386, 10.274], [1.178, 13.139, 2.139], [1.333, 10.687, 13.338], [0.844, 4.746, 6.916], [3.848, 4.936, 4.874], [5.015, 3.674, 7.893], [0.652, 9.246, 2.987], [4.451, 0.299, 0.715], [7.863, 2.511, 2.973], [8.378, 4.475, 6.534], [6.84, 4.13, 13.291], [12.278, 12.092, 7.102], [3.846, 6.777, 6.311], [7.969, 5.163, 10.038], [4.245, 10.376, 2.184], [13.507, 3.099, 12.978], [3.033, 3.536, 0.174], [4.955, 6.626, 1.384], [10.705, 7.276, 4.879], [11.396, 3.584, 5.063], [6.067, 11.676, 5.626], [9.752, 10.976, 5.065], [2.702, 1.362, 6.277], [1.03, 6.74, 12.992], [11.112, 6.672, 8.491], [10.974, 2.059, 1.943], [7.762, 7.949, 12.635], [4.501, 6.506, 11.341], [3.985, 8.485, 4.701], [7.127, 8.587, 3.408], [11.029, 6.015, 12.266], [0.308, 6.071, 5.067], [6.319, 11.298, 12.617], [1.568, 11.411, 9.516], [7.665, 8.19, 7.242], [10.482, 8.877, 1.293], [12.594, 5.793, 2.065], [12.53, 1.707, 5.926]]}}, "structure_relaxed_by_dft": {"cubic_cell_side_angstrom": 13.798, "positions_angstrom": {"Ge": [[3.767, 2.433, 9.428], [9.287, 7.858, 3.035], [3.925, 13.771, 12.313], [8.786, 6.301, 8.138], [9.896, 0.921, 10.378], [0.795, 2.678, 5.649], [7.543, 10.835, 4.255], [11.566, 1.663, 13.593], [5.982, 6.391, 13.019], [2.119, 10.764, 1.71], [12.575, 3.691, 2.925], [5.771, 11.986, 0.906], [2.157, 9.493, 5.166], [2.269, 5.539, 3.335], [12.015, 12.753, 9.347], [9.454, 7.095, 0.099], [4.906, 4.303, 0.985], [5.788, 13.598, 4.034], [9.747, 9.0, 6.359], [12.787, 5.287, 13.409], [2.628, 5.073, 12.021], [7.408, 3.525, 8.509], [0.622, 12.821, 13.735], [0.618, 11.104, 7.209]], "Se": [[8.147, 1.286, 8.814], [1.097, 2.964, 3.262], [4.95, 3.0, 2.939], [7.389, 1.385, 5.041], [1.943, 3.799, 10.138], [4.44, 11.524, 11.666], [9.432, 1.813, 12.52], [2.448, 0.767, 8.27], [2.125, 11.848, 5.542], [12.093, 13.15, 13.396], [0.373, 8.843, 6.578], [8.746, 5.817, 1.958], [13.312, 11.144, 10.508], [5.179, 1.56, 11.087], [1.62, 0.404, 12.071], [11.216, 9.053, 8.234], [12.16, 1.288, 9.752], [7.623, 12.473, 2.409], [9.82, 12.339, 10.116], [1.334, 12.96, 2.208], [1.099, 10.522, 13.384], [0.86, 4.769, 6.788], [4.174, 5.239, 4.916], [5.137, 3.471, 7.8], [1.355, 8.922, 2.975], [4.726, 0.308, 0.727], [7.35, 2.719, 3.13], [8.4, 4.537, 6.599], [6.78, 4.161, 13.328], [12.405, 12.366, 7.046], [3.756, 6.692, 6.736], [7.94, 5.207, 10.086], [4.449, 10.287, 1.89], [13.306, 3.054, 12.792], [2.935, 3.496, 13.773], [4.823, 6.65, 1.277], [10.597, 7.306, 4.91], [11.503, 3.718, 5.059], [5.965, 11.733, 5.692], [9.721, 11.055, 5.176], [2.77, 1.426, 6.049], [0.772, 6.544, 12.41], [11.155, 6.713, 8.338], [10.992, 2.176, 2.021], [7.677, 7.96, 12.542], [4.41, 6.433, 11.223], [4.3, 8.783, 5.884], [7.103, 8.658, 3.499], [10.826, 6.04, 12.285], [0.47, 6.127, 4.925], [6.612, 11.535, 12.524], [1.542, 11.411, 9.389], [7.723, 8.306, 7.426], [10.409, 8.956, 1.234], [12.745, 5.828, 1.929], [12.421, 1.67, 5.759]]}}, "run_times": ["a learned potential's quench at 0.5 K/ps in LAMMPS, 4 melts to a run, 4 runs (400 atoms): 4,397 to 7,446 s each on 4 vCPUs (AMD EPYC).", "a learned potential's quench of 6 small cells in LAMMPS (80 atoms): 200 s on 4 vCPUs (AMD EPYC).", "r²SCAN-D3 relaxation, 6 runs (80 atoms): 213 to 434 s each on 16 vCPUs (Intel Xeon).", "r²SCAN-D3 single point, 6 runs (80 atoms): 15 to 39 s each on 16 vCPUs (Intel Xeon).", "HSE06 single point, 6 runs (80 atoms): 63 to 118 s each on 16 vCPUs (Intel Xeon)."]}